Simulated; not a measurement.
{"formula": "KNbO(SeO3)2", "space_group": "Cmc2_1", "property": "band gap", "method": {"name": "HSE06, without phonons or spin–orbit coupling, but for the values that name the coupling", "program": "dft"}, "notes": ["Coordinates of k are in the reciprocal axes of the conventional cell."], "structure": {"cell": {"a": 10.806, "b": 8.086, "c": 7.403}, "sites": [["K", "4a", 0, 0.0443, 0], ["Nb", "4a", 0, 0.484, 0.4443], ["Se", "8b", 0.2148, 0.257, 0.7208], ["O", "4a", 0, 0.4145, 0.211], ["O", "8b", 0.1287, 0.3295, 0.5354], ["O", "8b", 0.1291, 0.3419, 0.8997], ["O", "8b", 0.1664, 0.0648, 0.7305]], "relaxed_in": "r²SCAN+rVV10", "starting_structure": "a guess, made by putting other elements into another crystal's structure, and relaxing or resizing it with learned potentials"}, "values": {"band_gap_eV": 4.41, "gap_type": "indirect, but nearly direct", "valence_top_at": "zone-boundary point k = (1, 0, 0)", "conduction_bottom_at": "zone-boundary point k = (0.5, 0.5, 0)", "least_direct_gap_eV": 4.42, "least_direct_gap_at": "zone-boundary point k = (1, 0, 0)", "band_gap_with_spin_orbit_eV": 4.38}, "ground_state": {"method": "r²SCAN+rVV10", "program": "dft", "energy_above_hull_meV_per_atom": 0, "band_gap_eV": 3.45, "magnetic_order": "none"}, "notes_on_the_results": {"notes": ["The gap with spin–orbit coupling is HSE06's, less the 0.03 eV that the coupling takes from the gap in r²SCAN on this structure."], "on_the_method": {"known_error": "In our tests on 35 oxides of early transition metals to which it gave over 4 eV, HSE06's gap was always wider than the measured one, mostly an edge of absorption, by 1.0 eV on average."}}, "run_times": {"this_property": ["HSE06 single point with band energies (22 atoms, 3×3×3 k-mesh, bands at 6 k-points): 42 s on 16 vCPUs (Intel Xeon).", "r²SCAN single point, 2 runs (22 atoms): 15 s (36 k-points) and 37 s (128 k-points) on 4 vCPUs (Intel Xeon).", "r²SCAN single point with band energies, 2 runs (22 atoms, 36 k-points): 8 s (bands at 58 k-points) and 12 s (bands at 29 k-points) on 16 vCPUs.", "r²SCAN+SOC single point with band energies (22 atoms, 36 k-points, with a search for the band edges over many further k-points): 84 s on 16 vCPUs (Intel Xeon).", "Together these used 42 vCPU-minutes.", "Of these, the runs added for a study of the band edges with spin–orbit coupling (methods run: r²SCAN, r²SCAN+SOC) used 31 vCPU-minutes.", "A calculation may also rest on runs that weren't added for it."]}}